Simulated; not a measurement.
{"material": "F-43m CdTe(111)B on P3₁21 GaPO₄(0001)", "family": "junctions of semiconductors and insulators", "design": {"substrate": "GaPO4", "film": "CdTe", "fit": 1}, "method": "One abrupt interface between two stoichiometric slabs in vacuum, at 0 K, with the film strained to the substrate. Indices are on the axes of each space group's standard setting. Each crystal was relaxed beforehand in r²SCAN+rVV10 in VASP. The learned potential PET-MAD ranked its faces and endings, and with D3 chose the arrangement, and but for magnetic metals and some other magnets set the film's thinning and inner displacements and each slab's far face, which DFT holds as they are. r²SCAN+rVV10 in our DFT code (PAW, 480 eV, dipole correction) relaxed up to 6 Å on each side of the interface, and the same atoms of each slab alone, for up to three pairs of endings. The values are those of the pair with the highest work of separation less the cost of its two cuts, which is the potential's less what the bare slabs gain in DFT. That pair's bare substrate is then looked up in a table, made once beforehand, of the slabs that this library's calculations relaxed for the same cut of that face. The lowest in the same cell and on the same k-mesh is taken, unless one on another mesh, or in a smaller cell that tiles this one, is clearly lower. Any with more paired anions is passed over. The table's slab is run as it stands, in this cell and on this k-mesh, and here it's 0.40 J/m² lower than the search's own. So the work of separation, the substrate's bare levels and the dipole are that slab's. The bare film is the search's own, and may not be its lowest. The field that carries the joined cell's band edges to the interface is still fitted with the search's own slab. Band edges are those of the unstrained bulk crystals in HSE06, plus any spin–orbit shift, lined up by the atoms' potentials in each slab's middle, and followed to the interface along any field there. The spin–orbit shifts of GaPO₄ and CdTe are from r²SCAN in VASP.", "check_against_measurements": {"summary": "The valence offsets were compared with published measurements on 103 pairs, whatever face was measured, and the conduction offsets on 40, many of them derived from measured gaps. They were 0.91 and 0.93 eV off (root mean square). Half of the valence offsets were within 0.38 eV, but 19 missed by over 1 eV, and the worst by 3.9 eV. Sorted afterwards, those with a face that is said to be made neutral by a partly filled plane, or with a warning of a field, did no better than predicting no change, and those with a gap of over 6 eV were about 1.2 eV off. The work and the dipole are unchecked. About a fifth of the library was added after this comparison: most of its magnets, ordered alloys and semimetals, every crystal of over 24 atoms, and those with Pr, Nd or a noble gas.", "properties": {"valence offset": {"bar": "missed, with a mean error in a change of 0.92 eV, against a bar of 0.35 and 1.76 for predicting no change", "least_change_taken_as_resolved": "0.95 eV"}, "conduction offset": {"bar": "missed, with a mean error in a change of 0.70 eV, against a bar of 0.35 and 1.42 for predicting no change", "least_change_taken_as_resolved": "0.95 eV"}}}, "known_limit": "Our DFT code often warns that a k-mesh, which is shifted off Γ, lacks the crystal's symmetry. For 107 bulk crystals with that warning, the HSE06 gaps were within 0.1 eV of VASP's. Its effect on the slabs is untested.", "warnings": ["Nothing tests how far the two crystals would react in time, or whether this interface could be grown. Other faces, endings or oxygen contents can give very different values."], "caution": "Some of these results are doubtful; see the notes after them.", "substrate": {"formula": "GaPO4", "space_group": "P3_121", "lattice_lengths_A": [4.842, 4.842, 11.032], "face": "(0001)", "cells_in_the_ending": 2, "outer_planes_before_relaxing": "Ga, O₂ at 0.6 Å, O₂ at 1.4 Å, P₂ at 1.8 Å", "on_the_relaxed_bare_face": "each element's outermost atom lies at a depth of 0.0 Å for O, 0.4 Å for Ga and 1.2 Å for P", "hse06_gap_eV": 6.71, "r2scan_rvv10_gap_without_spin_orbit_coupling_eV": 5.38, "spin_orbit_coupling_included": true, "bare_ionisation_energy_eV": 8.87, "bare_electron_affinity_eV": 2.15}, "film": {"formula": "CdTe", "space_group": "F-43m", "lattice_lengths_A": [6.527, 6.527, 6.527], "face": "(111)B", "cells_in_the_ending": 4, "outer_planes_before_relaxing": "Cd, Te₄ at 2.8 Å", "on_the_relaxed_bare_face": "each element's outermost atom lies at a depth of 0.0 Å for Te and 0.0 Å for Cd", "note": "The lattice lengths are the unstrained crystal's, and the bare levels the strained film's.", "hse06_gap_eV": 1.29, "r2scan_rvv10_gap_without_spin_orbit_coupling_eV": 1.17, "spin_orbit_coupling_included": true, "bare_ionisation_energy_eV": 5.74, "bare_electron_affinity_eV": 4.45}, "fit": "4 cells of CdTe(111)B on 4 of GaPO₄(0001), with [1-10] along [2-1-10], in 81.2 Å² and 192 atoms; the film is strained by +4.9% and +4.9% in the plane and −3.6% along its normal", "values": {"valence_offset_eV": 3.85, "conduction_offset_eV": -1.58, "work_of_separation_J_per_m2": 1.1, "shortest_distance_across_A": 2.19, "interface_dipole_eV": 0.72, "alignment": "straddling (type I), with the lower conduction edge in CdTe and the higher valence edge in CdTe"}, "standard_errors": {}, "definitions": {"valence_offset_eV": "The film's valence edge less the substrate's.", "conduction_offset_eV": "The film's conduction edge less the substrate's.", "work_of_separation_J_per_m2": "The energy to part the interface into two relaxed slabs, with the film still strained.", "shortest_distance_across_A": "The shortest distance between an atom of the substrate and one of the film.", "interface_dipole_eV": "How far joining raises the film's levels against the substrate's, from where a common vacuum level puts them."}, "search": ["the learned potential PET-MAD, with D3's dispersion, relaxed 32 placings of 2 pairs of endings, and has a work of separation of 1.49 J/m² for this one, against its own bare slabs", "GaPO₄(0001) is made neutral by a partly filled outer plane, and ends, before relaxing and in 2 cells of its face, in Ga, O₂ at 0.6 Å, O₂ at 1.4 Å, P₂ at 1.8 Å", "CdTe(111)B is made neutral by a partly filled outer plane, and ends, before relaxing and in 4 cells of its face, in Cd, Te₄ at 2.8 Å"], "other_endings": ["with CdTe ending in Te₃, Cd₄ at 0.9 Å, the search's own cells rank 0.60 J/m² behind in the same DFT, and that pair was taken no further"], "bonding": "shortest distance across 2.19 Å (Cd–O, the film's atom first); contacts within 1.17 times their covalent radii and 0.7 Å of both atoms' shortest: Cd–O 3.7 per nm² at 2.19–2.31 Å, Te–Ga 2.5 per nm² at 2.53 Å", "structure": {"cell_A": [[-4.842, 8.387, 0.0], [-4.842, -8.387, 0.0], [0.0, 0.0, 56.0]], "symbols": "Ga O O O O P P O O O O Ga Ga O O O O P P O O O O Ga Ga O O O O P P O O O O Ga Ga O O O O P P O O O O Ga Ga O O O O P P O O O O Ga Ga O O O O P P O O O O Ga Ga O O O O P P O O O O Ga Ga O O O O P P O O O O Ga Ga O O O O P P O O O O Ga Ga O O O O P P O O O O Ga Ga O O O O P P O O O O Ga Ga O O O O P P O O O O Ga Cd Cd Cd Te Te Te Te Cd Cd Cd Cd Te Te Te Te Cd Cd Cd Cd Te Te Te Te Cd Cd Cd Cd Te Te Te Te Cd Cd Cd Cd Te Te Te Te Cd Cd Cd Cd Te Te Te Te Cd", "substrate_atoms": 144, "positions_from_the_learned_potential_A": [[-5.22, 7.28, 8.55], [-3.88, -2.09, 7.28], [-6.32, 2.33, 7.54], [-1.69, -2.37, 8.56], [-4.09, 1.52, 8.65], [-3.26, -2.24, 8.58], [-5.54, 1.68, 8.74], [-1.22, 0.43, 9.22], [-6.32, 0.44, 9.21], [-3.64, -1.32, 9.77], [-6.1, 2.83, 9.84], [-2.67, 0.06, 10.46], [-7.44, -0.01, 10.55], [-3.65, 1.35, 11.23], [-8.47, 1.32, 11.23], [-1.68, -0.56, 11.94], [-6.52, -0.54, 12.03], [-5.94, 6.49, 12.42], [-5.94, -1.89, 12.42], [-4.47, -1.7, 12.81], [-6.89, 2.5, 12.81], [-1.82, -2.49, 13.63], [-4.24, 1.7, 13.63], [-3.52, -2.3, 14.26], [-5.94, 1.9, 14.26], [-1.77, 0.33, 14.89], [-6.62, 0.33, 14.89], [-3.56, -1.17, 15.71], [-5.98, 3.02, 15.71], [-2.66, -0.0, 16.1], [-7.5, -0.0, 16.1], [-3.56, 1.17, 16.49], [-8.4, 1.17, 16.49], [-1.77, -0.33, 17.3], [-6.62, -0.33, 17.3], [-5.94, 6.49, 17.94], [-5.94, -1.9, 17.94], [-4.24, -1.7, 18.57], [-6.67, 2.49, 18.57], [-2.05, -2.5, 19.38], [-4.47, 1.7, 19.38], [-3.51, -2.3, 19.78], [-5.94, 1.89, 19.78], [-1.66, 0.52, 20.17], [-6.5, 0.52, 20.17], [-3.67, -1.37, 20.98], [-6.09, 2.82, 20.98], [-2.65, -0.0, 21.62], [-7.49, -0.0, 21.62], [-3.67, 1.37, 22.25], [-8.51, 1.37, 22.25], [-1.66, -0.52, 23.06], [-6.5, -0.52, 23.06], [-1.11, -1.9, 23.46], [-5.93, -1.89, 23.45], [-4.46, -1.71, 23.89], [-6.91, 2.52, 23.86], [-1.86, -2.48, 24.67], [-4.31, 1.66, 24.64], [-3.55, -2.41, 25.3], [-5.98, 1.92, 25.31], [-1.75, 0.21, 25.96], [-6.78, 0.36, 25.8], [-3.72, -1.15, 26.81], [-5.95, 2.97, 26.79], [-2.67, 0.02, 27.18], [-7.52, -0.04, 27.09], [-3.5, 1.29, 27.42], [-8.63, 0.8, 27.61], [-1.95, -0.34, 28.44], [-6.44, -0.29, 28.18], [-5.09, -1.49, 28.3], [-7.64, 3.09, 8.55], [-1.46, 2.1, 7.28], [-3.89, 6.53, 7.54], [-4.11, -6.56, 8.56], [-6.51, -2.68, 8.65], [-5.68, -6.44, 8.58], [-7.96, -2.51, 8.74], [-3.64, -3.77, 9.22], [-3.9, 4.63, 9.21], [-6.06, -5.52, 9.77], [-8.52, -1.36, 9.84], [-5.1, -4.14, 10.46], [-5.02, 4.18, 10.55], [-6.07, -2.84, 11.23], [-6.05, 5.52, 11.23], [-4.11, -4.75, 11.94], [-4.1, 3.66, 12.03], [-8.36, 2.3, 12.42], [-3.51, 2.3, 12.42], [-2.05, 2.5, 12.81], [-4.47, 6.69, 12.81], [-4.24, -6.69, 13.63], [-6.67, -2.49, 13.63], [-1.1, 1.9, 14.26], [-3.52, 6.09, 14.26], [-4.19, -3.86, 14.89], [-4.19, 4.53, 14.89], [-5.98, -5.37, 15.71], [-8.4, -1.17, 15.71], [-5.08, -4.19, 16.1], [-5.08, 4.19, 16.1], [-5.98, -3.02, 16.49], [-5.98, 5.37, 16.49], [-4.19, -4.53, 17.3], [-4.19, 3.86, 17.3], [-8.36, 2.3, 17.94], [-3.52, 2.3, 17.94], [-1.82, 2.49, 18.57], [-4.24, 6.69, 18.57], [-4.47, -6.69, 19.38], [-6.89, -2.5, 19.38], [-1.09, 1.89, 19.78], [-3.51, 6.09, 19.78], [-4.08, -3.67, 20.17], [-4.08, 4.72, 20.17], [-6.09, -5.56, 20.98], [-8.51, -1.37, 20.98], [-5.07, -4.19, 21.62], [-5.07, 4.19, 21.62], [-6.09, -2.82, 22.25], [-6.09, 5.56, 22.25], [-4.08, -4.72, 23.06], [-4.08, 3.67, 23.06], [-3.53, -6.09, 23.46], [-3.55, 2.29, 23.47], [-2.09, 2.48, 23.93], [-4.49, 6.7, 23.87], [-4.28, -6.67, 24.67], [-6.63, -2.53, 24.65], [-1.12, 1.83, 25.33], [-3.5, 5.96, 25.21], [-4.13, -4.0, 26.01], [-4.22, 4.39, 25.74], [-6.08, -5.38, 26.87], [-8.17, -1.45, 26.76], [-4.96, -4.26, 27.28], [-5.07, 4.21, 27.03], [-5.83, -3.0, 27.54], [-5.9, 5.41, 27.4], [-4.21, -4.68, 28.48], [-4.04, 3.96, 28.18], [-2.7, 2.74, 28.27], [-4.34, -1.84, 48.7], [-6.93, 2.66, 48.7], [-1.74, 2.66, 48.69], [-4.34, 1.16, 48.68], [-1.78, -2.96, 48.71], [-6.89, -2.95, 48.71], [-4.34, -7.38, 48.72], [-4.33, 1.16, 45.81], [-1.89, -3.03, 45.87], [-6.76, -3.03, 45.87], [-4.33, -7.24, 45.88], [-4.33, 3.95, 45.06], [-1.91, -0.24, 45.06], [-6.75, -0.24, 45.06], [-4.33, -4.43, 45.06], [-4.33, 3.95, 42.23], [-1.91, -0.24, 42.23], [-6.75, -0.24, 42.23], [-4.33, -4.43, 42.23], [-4.33, 6.75, 41.43], [-1.91, 2.56, 41.43], [-6.75, 2.56, 41.43], [-4.33, -1.64, 41.43], [-4.33, 6.75, 38.6], [-1.91, 2.56, 38.6], [-6.75, 2.56, 38.6], [-4.33, -1.64, 38.6], [-4.33, -7.23, 37.8], [-6.75, -3.03, 37.8], [-1.91, -3.03, 37.8], [-4.33, 1.16, 37.8], [-4.33, -7.23, 34.96], [-6.75, -3.03, 34.96], [-1.91, -3.03, 34.96], [-4.33, 1.16, 34.96], [-4.33, -4.44, 33.99], [-6.74, -0.24, 34.3], [-1.94, -0.22, 34.17], [-4.32, 3.95, 34.31], [-4.07, -4.6, 30.92], [-6.74, 0.02, 31.5], [-1.89, -0.21, 31.28], [-4.56, 3.89, 31.52], [-4.37, -1.64, 30.72], [-6.56, 2.47, 30.28], [-1.97, 2.63, 30.7], [-4.26, 6.76, 31.06], [-4.84, 7.02, 28.46]], "relaxed_positions_A": [[-5.22, 7.28, 8.55], [-3.88, -2.09, 7.28], [-6.32, 2.33, 7.54], [-1.69, -2.37, 8.56], [-4.09, 1.52, 8.65], [-3.26, -2.24, 8.58], [-5.54, 1.68, 8.74], [-1.22, 0.43, 9.22], [-6.32, 0.44, 9.21], [-3.64, -1.32, 9.77], [-6.1, 2.83, 9.84], [-2.67, 0.06, 10.46], [-7.44, -0.01, 10.55], [-3.65, 1.35, 11.23], [-8.47, 1.32, 11.23], [-1.68, -0.56, 11.94], [-6.52, -0.54, 12.03], [-5.94, 6.49, 12.42], [-5.94, -1.89, 12.42], [-4.47, -1.7, 12.81], [-6.89, 2.5, 12.81], [-1.82, -2.49, 13.63], [-4.24, 1.7, 13.63], [-3.52, -2.3, 14.26], [-5.94, 1.9, 14.26], [-1.77, 0.33, 14.89], [-6.62, 0.33, 14.89], [-3.56, -1.17, 15.71], [-5.98, 3.02, 15.71], [-2.66, 0.0, 16.1], [-7.5, 0.0, 16.1], [-3.56, 1.17, 16.49], [-8.4, 1.17, 16.49], [-1.77, -0.33, 17.3], [-6.62, -0.33, 17.3], [-5.94, 6.49, 17.94], [-5.94, -1.9, 17.94], [-4.24, -1.7, 18.57], [-6.67, 2.49, 18.57], [-2.05, -2.5, 19.38], [-4.47, 1.7, 19.38], [-3.51, -2.3, 19.78], [-5.94, 1.89, 19.78], [-1.66, 0.52, 20.17], [-6.5, 0.52, 20.17], [-3.67, -1.37, 20.98], [-6.09, 2.82, 20.98], [-2.65, 0.0, 21.62], [-7.49, 0.0, 21.62], [-3.67, 1.37, 22.25], [-8.51, 1.37, 22.25], [-1.66, -0.52, 23.06], [-6.5, -0.52, 23.06], [-1.12, -1.9, 23.47], [-5.93, -1.89, 23.46], [-4.46, -1.71, 23.89], [-6.92, 2.51, 23.87], [-1.88, -2.49, 24.66], [-4.32, 1.65, 24.63], [-3.56, -2.4, 25.33], [-5.99, 1.91, 25.32], [-1.78, 0.22, 25.94], [-6.78, 0.35, 25.8], [-3.74, -1.13, 26.8], [-5.97, 2.99, 26.77], [-2.69, 0.03, 27.17], [-7.54, -0.04, 27.08], [-3.52, 1.3, 27.4], [-8.66, 0.8, 27.58], [-1.95, -0.34, 28.42], [-6.47, -0.29, 28.18], [-5.12, -1.49, 28.32], [-7.64, 3.09, 8.55], [-1.46, 2.1, 7.28], [-3.89, 6.53, 7.54], [-4.11, -6.56, 8.56], [-6.51, -2.68, 8.65], [-5.68, -6.44, 8.58], [-7.96, -2.51, 8.74], [-3.64, -3.77, 9.22], [-3.9, 4.63, 9.21], [-6.06, -5.52, 9.77], [-8.52, -1.36, 9.84], [-5.1, -4.14, 10.46], [-5.02, 4.18, 10.55], [-6.07, -2.84, 11.23], [-6.05, 5.52, 11.23], [-4.11, -4.75, 11.94], [-4.1, 3.66, 12.03], [-8.36, 2.3, 12.42], [-3.51, 2.3, 12.42], [-2.05, 2.5, 12.81], [-4.47, 6.69, 12.81], [-4.24, -6.69, 13.63], [-6.67, -2.49, 13.63], [-1.1, 1.9, 14.26], [-3.52, 6.09, 14.26], [-4.19, -3.86, 14.89], [-4.19, 4.53, 14.89], [-5.98, -5.37, 15.71], [-8.4, -1.17, 15.71], [-5.08, -4.19, 16.1], [-5.08, 4.19, 16.1], [-5.98, -3.02, 16.49], [-5.98, 5.37, 16.49], [-4.19, -4.53, 17.3], [-4.19, 3.86, 17.3], [-8.36, 2.3, 17.94], [-3.52, 2.3, 17.94], [-1.82, 2.49, 18.57], [-4.24, 6.69, 18.57], [-4.47, -6.69, 19.38], [-6.89, -2.5, 19.38], [-1.09, 1.89, 19.78], [-3.51, 6.09, 19.78], [-4.08, -3.67, 20.17], [-4.08, 4.72, 20.17], [-6.09, -5.56, 20.98], [-8.51, -1.37, 20.98], [-5.07, -4.19, 21.62], [-5.07, 4.19, 21.62], [-6.09, -2.82, 22.25], [-6.09, 5.56, 22.25], [-4.08, -4.72, 23.06], [-4.08, 3.67, 23.06], [-3.53, -6.09, 23.47], [-3.55, 2.28, 23.48], [-2.09, 2.48, 23.94], [-4.5, 6.69, 23.88], [-4.3, -6.68, 24.67], [-6.64, -2.53, 24.65], [-1.12, 1.84, 25.35], [-3.51, 5.95, 25.22], [-4.14, -4.0, 25.99], [-4.22, 4.38, 25.73], [-6.1, -5.36, 26.86], [-8.18, -1.45, 26.75], [-4.98, -4.24, 27.28], [-5.08, 4.22, 27.02], [-5.85, -2.98, 27.51], [-5.9, 5.43, 27.37], [-4.23, -4.65, 28.48], [-4.05, 3.96, 28.17], [-2.71, 2.73, 28.29], [-4.36, -1.83, 48.72], [-6.95, 2.67, 48.72], [-1.76, 2.68, 48.71], [-4.35, 1.17, 48.7], [-1.8, -2.94, 48.73], [-6.91, -2.94, 48.73], [-4.35, -7.37, 48.74], [-4.35, 1.17, 45.83], [-1.91, -3.01, 45.89], [-6.78, -3.02, 45.89], [-4.35, -7.23, 45.9], [-4.35, 3.97, 45.08], [-1.93, -0.23, 45.08], [-6.77, -0.23, 45.08], [-4.35, -4.42, 45.08], [-4.35, 3.97, 42.25], [-1.93, -0.23, 42.25], [-6.77, -0.23, 42.25], [-4.35, -4.42, 42.25], [-4.35, 6.76, 41.45], [-1.93, 2.57, 41.45], [-6.77, 2.57, 41.45], [-4.35, -1.62, 41.45], [-4.35, 6.76, 38.62], [-1.93, 2.57, 38.62], [-6.77, 2.57, 38.62], [-4.35, -1.63, 38.62], [-4.35, -7.22, 37.82], [-6.77, -3.02, 37.82], [-1.93, -3.02, 37.82], [-4.35, 1.17, 37.82], [-4.35, -7.22, 34.98], [-6.77, -3.02, 34.98], [-1.93, -3.02, 34.98], [-4.35, 1.17, 34.98], [-4.34, -4.44, 34.0], [-6.75, -0.22, 34.31], [-1.96, -0.22, 34.2], [-4.34, 3.96, 34.33], [-4.05, -4.59, 30.98], [-6.73, 0.07, 31.52], [-1.87, -0.2, 31.34], [-4.57, 3.89, 31.54], [-4.36, -1.63, 30.73], [-6.56, 2.5, 30.24], [-1.95, 2.63, 30.7], [-4.23, 6.76, 31.07], [-4.86, 7.03, 28.49]], "largest_force_eV_per_A": 0.048}, "notes_on_the_results": {"warnings": ["GaPO₄'s bare levels, and so the dipole, are those of its partly filled plane, and may be far from a real surface's. So may the line-up, where the crystals hardly bond.", "CdTe's bare levels, and so the dipole, are those of its partly filled plane, and may be far from a real surface's. So may the line-up, where the crystals hardly bond.", "Alone, the slab of GaPO₄ has rearranged, moving an atom of Ga by 3.9 Å. Its bare levels are that slab's, and the work is measured against it.", "Alone, the slab of CdTe has rearranged, moving an atom of Cd by 3.1 Å. Its bare levels are that slab's, and the work is measured against it.", "The method joins the film to the table's slab again only where under 0.5 J/m² of work is left, so this joined cell is the search's own, and may not be the lowest. A lower one would have a higher work, and could have another line-up and dipole.", "The comparison with measurements had each search's own bare slabs and joined cell, so it doesn't test a work that is found this way."]}, "run_times": ["structure search with the learned potential PET-MAD and D3 (192 atoms): 1,228 s on 16 vCPUs (AMD EPYC).", "r²SCAN+rVV10 potentials and edges of a bulk crystal in our DFT code, 2 runs (2 to 18 atoms): 4 to 11 s each on 16 vCPUs (AMD EPYC).", "HSE06 band edges of a bulk crystal in our DFT code, 2 runs (2 to 18 atoms): 9 to 16 s each on 16 vCPUs (AMD EPYC).", "r²SCAN+rVV10 relaxation of a slab in our DFT code, 5 runs (48 to 192 atoms): 45 to 633 s each on 16 vCPUs (AMD EPYC).", "r²SCAN+rVV10 single point of a slab in our DFT code, 2 runs (192 atoms): 270 to 288 s each on 60 vCPUs (Intel Xeon).", "r²SCAN+rVV10 single point of a slab in our DFT code, 3 runs (48 to 144 atoms): 100 to 191 s each on 16 vCPUs (AMD EPYC, Intel Xeon).", "r²SCAN+rVV10 single point of the table's slab in our DFT code (144 atoms): 92 s on 16 vCPUs (AMD EPYC).", "HSE06 band edges of GaPO₄, at listed points and over the zone, in our DFT code (18 atoms): 26 s on 16 vCPUs (AMD EPYC).", "HSE06 band edges of CdTe, at listed points and over the zone, in our DFT code (2 atoms): 10 s on 16 vCPUs (AMD EPYC)."]}